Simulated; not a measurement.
{"formula": "Ac4SiS3", "space_group": "I4/mmm", "property": "plasma frequency and Fermi velocity", "method": {"name": "r²SCAN+rVV10", "program": "The DFT code and BoltzTraP2 26.3.1", "known_error": "In our tests on 28 metals, its plasma frequencies missed the measured ones by 13% in the median and were mostly too high, most of all in the magnets Fe and FeSn, at 1.7 and 2.6 times the measured."}, "notes": ["BoltzTraP2 interpolated the bands from 89 irreducible k-points. The sums over the Fermi surface are at 300 K, without spin–orbit coupling. The plasma frequency is Drude's, unscreened. All electrons are taken to have one mean free path λ, which isn't calculated. Correlations that make electrons heavier are left out."], "values": {"plasma_frequency_eV": 3.82, "rms_fermi_velocity_1e5_m_per_s": 6.76, "resistivity_times_mean_free_path_1e-16_ohm_m2": 23.7, "lowest_plasma_frequency_eV": 3.41, "highest_plasma_frequency_eV": 4.01, "resistivity_times_mean_free_path_along_best_axis_1e-16_ohm_m2": 21.9, "resistivity_times_mean_free_path_along_worst_axis_1e-16_ohm_m2": 28.6}, "structure": {"cell": {"a": 6.191, "c": 12.416}, "sites": [["Ac", "4c", 0, 0.5, 0], ["Ac", "4e", 0, 0, 0.2493], ["Si", "2a", 0, 0, 0], ["S", "2b", 0, 0, 0.5], ["S", "4d", 0, 0.5, 0.25]], "relaxed_in": "r²SCAN+rVV10", "starting_structure": "a guess, made by putting other elements into another crystal's structure, and relaxing or resizing it with learned potentials"}, "ground_state": {"method": "r²SCAN+rVV10", "program": "dft", "energy_above_hull_meV_per_atom": 0, "magnetic_order": "none"}, "notes_on_the_results": {"notes": ["The plasma frequency is 4.01 eV in the ab plane and 3.41 along c, with a root mean square of 3.82. On their own k-mesh, these sums have 0.36 states per eV and atom at the Fermi level.", "The resistivity times λ is 21.9 × 10⁻¹⁶ Ω m² in the ab plane and 28.6 along c, with a harmonic mean of 23.7."]}, "run_times": {"this_property": ["r²SCAN+rVV10 single point with band energies (8 atoms, 200 k-points, bands at 46 k-points): 53 s on 4 vCPUs (Intel Xeon).", "r²SCAN+rVV10 single point with band energies, 2 runs (8 atoms, 200 k-points): 7 s (bands at 89 k-points) and 30 s (bands at 320 k-points) on 16 vCPUs.", "BoltzTraP2, band interpolation and Boltzmann transport, 2 runs (8 atoms, 4 bands): 5 s (46 irreducible k-points) and 5 s (89 irreducible k-points) on 4 vCPUs (Intel Xeon).", "Together these used 14 vCPU-minutes."]}}